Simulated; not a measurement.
{"formula": "Ag2GeTeO6", "space_group": "P-31c", "property": "phonon spectrum", "method": {"name": "harmonic phonons by finite displacements in r²SCAN", "program": "The DFT code for the forces and phonopy 4.13 for the interpolation, with our own scripts for the force constants and sums", "known_error": "In our tests of r²SCAN on insulators without moments, the highest optical frequency at Γ, without any longitudinal shift, was typically 1.3% from the measured one (91 crystals) and the entropy at 298 K 1.2% (62), with nine in ten within about 6 and 4%, but one soft polar mode was 30% too low."}, "notes": ["The force constants are from frozen waves at 4 distinct wavevectors, on a superlattice that is at least 10 Å across.", "The LO–TO splitting is from Born charges and ε∞ found by perturbation theory with r²SCAN.", "The sums over the modes are given whether or not the crystal survives to each temperature, and leave out anharmonicity and thermal expansion.", "An instability between the calculated wavevectors could be missed, as could a weak one to a uniform strain.", "The Debye temperature is that of a Debye spectrum with the same mean frequency, and can lie far from the usual one, which rests on the sound waves.", "The dispersion's lines are in the reciprocal axes of the conventional cell, and run from Γ up to the wave that doubles the primitive cell. A point with * is interpolated, which is least sure for the lowest branches, and can make a real mode imaginary. At ζ = 0 the longitudinal modes have their shift for that direction.", "The values leave out spin–orbit coupling.", "The remaining notes are on the crystal's structure and ground state.", "r²SCAN puts Cu's and Ag's filled d levels too high, so such a compound's gap is typically 0.8 to 1.5 eV too narrow, and can close."], "caution": "Some of these results are doubtful; see the notes after them.", "structure": {"cell": {"a": 5.117, "c": 11.317}, "sites": [["Ag", "4f", "1/3", "2/3", 0.535], ["Ge", "2c", "1/3", "2/3", 0.25], ["Te", "2a", 0, 0, 0.25], ["O", "12i", 0.0539, 0.3393, 0.1545]], "relaxed_in": "r²SCAN", "starting_structure": "a guess, made by putting other elements into another crystal's structure, and relaxing or resizing it with learned potentials"}, "values": {"has_imaginary_modes": null, "highest_frequency_cm-1": 694, "optical_frequencies_at_gamma_cm-1": [13, 13, 60, 60, 82, 82, 83, 83, 85, 93, 97, 97, 110, 121, 126, 179, 181, 225, 225, 226, 226, 298, 302, 311, 311, 317, 317, 317, 317, 341, 341, 341, 341, 442, 442, 448, 448, 506, 506, 507, 507, 557, 557, 568, 569, 569, 593, 626, 648, 648, 671, 672, 673, 673, 676, 676, 694], "frequencies_at_zone_boundary_cm-1": {"A": [8, 8, 8, 8, 66, 66, 68, 68, 68, 68, 89, 89, 93, 93, 93, 93, 145, 145, 181, 181, 226, 226, 226, 226, 300, 300, 311, 311, 317, 317, 317, 317, 341, 341, 341, 341, 445, 445, 445, 445, 507, 507, 507, 507, 563, 563, 563, 563, 592, 592, 648, 648, 672, 672, 675, 675, 675, 675, 693, 693], "M": [46, 50, 55, 57, 63, 63, 71, 77, 79, 86, 88, 93, 97, 98, 118, 134, 154, 157, 214, 217, 236, 239, 240, 244, 265, 265, 272, 272, 279, 283, 296, 299, 363, 368, 370, 378, 459, 464, 486, 489, 513, 516, 521, 543, 571, 572, 576, 581, 603, 615, 617, 630, 650, 651, 671, 672, 673, 679, 685, 689], "L": [50, 50, 53, 53, 66, 66, 73, 73, 83, 83, 92, 92, 96, 96, 127, 127, 155, 155, 215, 215, 238, 238, 242, 242, 265, 265, 272, 272, 281, 281, 298, 298, 366, 366, 374, 374, 461, 461, 488, 488, 515, 515, 530, 530, 572, 572, 578, 578, 608, 608, 624, 624, 651, 651, 672, 672, 676, 676, 686, 686]}, "dispersion_cm-1": {"(ζ, 0, 0)": {"ζ = 0": [0, 0, 0, 13, 13, 60, 60, 82, 82, 83, 85, 93, 94, 97, 97, 110, 121, 126, 179, 181, 225, 225, 226, 226, 298, 301, 311, 311, 317, 317, 317, 340, 341, 341, 341, 353, 442, 442, 448, 459, 506, 506, 507, 555, 557, 568, 569, 569, 593, 626, 627, 648, 648, 671, 673, 673, 676, 676, 686, 694], "ζ = 1/4*": [23, 40, 50, 57, 58, 67, 74, 80, 81, 83, 86, 90, 91, 100, 112, 113, 142, 149, 172, 175, 229, 231, 234, 236, 284, 288, 290, 291, 310, 310, 313, 313, 352, 355, 358, 366, 453, 462, 464, 470, 507, 508, 548, 548, 560, 564, 572, 580, 581, 621, 621, 649, 651, 653, 671, 673, 674, 678, 687, 688], "ζ = 1/2": [46, 50, 55, 57, 63, 63, 71, 77, 79, 86, 88, 93, 97, 98, 118, 134, 154, 157, 214, 217, 236, 239, 240, 244, 265, 265, 272, 272, 279, 283, 296, 299, 363, 368, 370, 378, 459, 464, 486, 489, 513, 516, 521, 543, 571, 572, 576, 581, 603, 615, 617, 630, 650, 651, 671, 672, 673, 679, 685, 689]}, "(ζ, ζ, 0)": {"ζ = 0": [0, 0, 0, 13, 13, 60, 60, 82, 82, 83, 85, 93, 94, 97, 97, 110, 121, 126, 179, 181, 225, 225, 226, 226, 298, 301, 311, 311, 317, 317, 317, 340, 341, 341, 341, 353, 442, 442, 448, 459, 506, 506, 507, 555, 557, 568, 569, 569, 593, 626, 627, 648, 648, 671, 673, 673, 676, 676, 686, 694], "ζ = 1/3*": [38, 50, 65, 65, 69, 69, 69, 80, 83, 83, 97, 97, 114, 125, 142, 142, 149, 149, 212, 212, 225, 227, 227, 229, 253, 255, 259, 259, 317, 317, 321, 321, 323, 324, 385, 385, 461, 461, 503, 503, 509, 511, 511, 528, 569, 569, 589, 589, 608, 615, 621, 621, 651, 651, 671, 673, 674, 674, 686, 686], "ζ = 1/2": [46, 50, 55, 57, 63, 63, 71, 77, 79, 86, 88, 93, 97, 98, 118, 134, 154, 157, 214, 217, 236, 239, 240, 244, 265, 265, 272, 272, 279, 283, 296, 299, 363, 368, 370, 378, 459, 464, 486, 489, 513, 516, 521, 543, 571, 572, 576, 581, 603, 615, 617, 630, 650, 651, 671, 672, 673, 679, 685, 689]}, "(0, 0, ζ)": {"ζ = 0": [0, 0, 0, 13, 13, 60, 60, 82, 82, 83, 83, 85, 93, 97, 97, 110, 126, 152, 181, 181, 225, 225, 226, 226, 298, 302, 311, 311, 317, 317, 317, 317, 341, 341, 341, 341, 442, 442, 448, 448, 506, 506, 507, 507, 557, 557, 569, 569, 591, 593, 648, 648, 671, 673, 673, 673, 676, 676, 690, 694], "ζ = 1/4*": [4, 4, 11, 11, 34, 63, 63, 75, 75, 86, 89, 89, 92, 94, 96, 96, 136, 150, 181, 181, 225, 225, 226, 226, 298, 301, 311, 311, 317, 317, 317, 317, 341, 341, 341, 341, 443, 443, 447, 447, 506, 506, 507, 507, 559, 559, 567, 567, 592, 593, 648, 648, 671, 672, 674, 674, 676, 676, 691, 694], "ζ = 1/2": [8, 8, 8, 8, 66, 66, 68, 68, 68, 68, 89, 89, 93, 93, 93, 93, 145, 145, 181, 181, 226, 226, 226, 226, 300, 300, 311, 311, 317, 317, 317, 317, 341, 341, 341, 341, 445, 445, 445, 445, 507, 507, 507, 507, 563, 563, 563, 563, 592, 592, 648, 648, 672, 672, 675, 675, 675, 675, 693, 693]}}, "density_of_states": {"bin_width_cm-1": 40, "percent_of_modes": [1, 12, 12, 4, 3, 6, 5, 8, 5, 3, 0, 5, 6, 3, 8, 4, 11, 3]}, "mean_frequency_cm-1": 346, "mean_frequency_by_element_cm-1": {"Ag": 81, "Ge": 275, "Te": 248, "O": 462}, "debye_temperature_of_the_mean_frequency_K": 663, "widest_gap_cm-1": 57, "branch_groups": [{"branches": 20, "range_cm-1": [0, 217], "kinetic_energy_percent": {"Ag": 59, "Te": 17, "O": 12, "Ge": 12}}, {"branches": 4, "range_cm-1": [225, 245], "kinetic_energy_percent": {"O": 86}}, {"branches": 12, "range_cm-1": [252, 385], "kinetic_energy_percent": {"O": 66, "Ge": 21, "Te": 12}}, {"branches": 24, "range_cm-1": [442, 694], "kinetic_energy_percent": {"O": 92}}], "zero_point_energy_meV_per_atom": 64.3, "vibrational_free_energy_meV_per_atom": {"50 K": 64, "100 K": 61, "200 K": 48, "298 K": 28, "600 K": -69, "1000 K": -253}, "vibrational_entropy_J_per_K_mol_atoms": {"50 K": 3.0, "100 K": 7.8, "200 K": 16.1, "298 K": 23.0, "600 K": 38.0, "1000 K": 50.1}, "isochoric_heat_capacity_J_per_K_mol_atoms": {"50 K": 4.9, "100 K": 9.1, "200 K": 15.3, "298 K": 19.1, "600 K": 23.1, "1000 K": 24.2}, "isochoric_specific_heat_at_298_K_J_per_g_K": 0.373, "mean_on_site_force_constant_N_per_m": {"Ag": 50, "Ge": 415, "Te": 694, "O": 231}, "rms_displacement_along_one_axis_at_298_K_Å": null, "rms_displacement_along_one_axis_at_0_K_Å": null, "rms_displacement_by_axis_at_298_K_Å": null}, "ground_state": {"method": "r²SCAN", "program": "dft", "energy_above_hull_meV_per_atom": 0, "magnetic_order": "none"}, "notes_on_the_results": {"notes": ["The mode of 8 cm⁻¹ at A is within the calculation's noise of zero, and so might be imaginary.", "The optical frequencies at Γ are without the shift of the longitudinal modes, which takes none above the highest.", "The zone's boundary is listed only where a wave doubles the cell. The softest mode there has 35% of its kinetic energy on Ag, 27% on Te, 21% on O and 17% on Ge, and moves the atoms mostly perpendicular to c.", "A mode at Γ or on the zone's boundary is too soft, beside the calculation's noise, to be sure of its frequency or that it's real, so the displacements are unsettled and may be far off, and the sums at 50 to 200 K are less sure than the rest."]}, "run_times": {"this_property": ["r²SCAN single point (20 atoms, 256 k-points): 17 s on 4 vCPUs (AMD EPYC).", "r²SCAN single point, 50 runs: from 21 s (20 atoms, 256 k-points) to 2.4 min (40 atoms, 128 k-points) on 16 vCPUs, summing to 43 min.", "r²SCAN DFPT permittivity and Born charges with their ground state (20 atoms, 256 k-points, 500-point k-mesh for the density and further k-points of its own for the field's response): 2.8 min on 16 vCPUs (AMD EPYC).", "phonopy, phonon spectrum and thermal properties from given force constants (20 atoms): 13 s on 4 vCPUs (Intel Xeon).", "phonopy, phonon density of states from given force constants (20 atoms): 6 s on 4 vCPUs (Intel Xeon).", "phonopy, phonon dispersion from given force constants (20 atoms): 2 s on 4 vCPUs (Intel Xeon).", "Together these used 12 vCPU-hours."]}}